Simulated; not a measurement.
{"reaction": "Ru(C6H6)(chd) + Br → Ru(cyclo[CH2CHCHCHCHCH])(C6H6) + HBr", "what": "Abstraction in the gas: Br takes H from C.", "abbreviations": {"chd": "1,3-cyclohexadiene, C6H8", "C6H6": "benzene, C6H6"}, "about": "One reaction of two uncharged molecules in the gas. The first is a precursor for atomic layer or chemical vapour deposition, a fragment of one or the product of its earlier exchanges, and the other a co-reactant, etchant, by-product or radical that it may meet. Such reactions run where doses overlap, and are only analogues of those on a surface. The reaction was listed by rule, so the same pair may react faster in another way, and its molecules may never have been made. Each is taken as a monomer, though some, such as BH3 and many of Al's, dimerise. Formulas show which atoms are joined, and no multiple bonds.", "method": {"program": "PySCF 2.15.1, in Gaussian basis sets with density fitting. Elements beyond Kr have scalar-relativistic core potentials, and lighter ones no relativity.", "search": "The learned potential OrbMol-v2 searched each molecule's shapes, conformers and spins. It sought the path from random guesses with the bonds half made, and by drawing the free molecules together, and followed each saddle down on both sides. Isomers of one complex are taken to interconvert freely.", "structures": "The lowest few forms of each molecule and the lowest path's saddles were relaxed in ωB97X-D3(BJ), in def2-TZVP with def2-SVP on C and H. So were that path's intermediates, and the reactants' complex and the deepest one where the potential binds them by over 34 kJ/mol, in one whole spin. That functional also gave the harmonic vibrations (by finite differences), the dipoles, the Mayer bond orders and the Hirshfeld charges, whose free atoms are spherical, spin-restricted Hartree–Fock ones.", "energies": "Single points on those structures in def2-TZVPD, with no counterpoise correction. ωB97M-V is the main method, and each molecule has the spin that is lowest in it. Open shells are unrestricted, and so is a singlet saddle, pair's complex or molecule with a partly filled d shell, where ωB97X-D3(BJ) finds that lower. Those states were tested for stability only in that functional, from which the others start. The d⁰ molecules of Cr, Ru and Os were tested too, unless a doubt says otherwise, but are taken as open shells only where all four functionals prefer that by 8 kJ/mol or more, since exact exchange favours it. Other singlet molecules are restricted and untested. r²SCAN has no exact exchange, and usually puts barriers too low. Spin–orbit coupling is left out, but for the levels of free O, OH and halogen atoms, which are from separate first-order PBE0 runs in our DFT code.", "thermal_terms": "Ideal gases at 1 bar, of rigid rotors with unscaled harmonic vibrations, each in one conformer. The entropy of modes under about 100 cm⁻¹ is damped by Grimme's formula. All the methods share these terms.", "rates": "Transition-state theory from the free reactants over each saddle, with Eckart's tunnelling. That is in series with their meeting, as hard spheres 5 Å across, and with the products' parting, by detailed balance with such a meeting (or for a single product, with its falling apart at kT/h). They're forward rates, in the limit of high pressure, with any complex in a steady state. An error of 10 kJ/mol changes one eightfold at 300 °C. The shared entropies' error can be tenfold too, and isn't in the spread."}, "known_errors": ["Against measurements on small molecules, ωB97M-V missed three of our five marks. Its reaction enthalpies are off by 7 kJ/mol on average (8%) in 27 cases with no transition metal, which passed, and by 20 (24%) in 14 with one, which missed. Its 16 rates of abstraction are off threefold on average, which passed. Its 12 other rates are off twentyfold, and their changes between like cases by 106%, which missed. The worst are its only two of transition metals: Ti(NMe2)4 with NH3 is ten million times too slow, for no known reason, and Fe(CO)4 with H2, which changes spin, 20,000 times too fast. Its 20 activation energies are off by 7 kJ/mol (42%), which missed. In that order CCSD(T), which lacks that Ti case, is off by 6%, 16%, elevenfold, eightfold and 21%. Four more cases have no calculated rate. Nearly all the rates are of silanes and germanes, and none is of Mo, W, Ru, Rh or Ir, nor of an exchange between centres, a silylation, an addition to an oxo or a transfer of O.", "In 47 random cases with a rate, most of them small, a separate search from other random starts gave one over ten times higher in 1 (2%), by 300,000 times, and over ten times lower in 2.", "DFT refines only the potential's lowest saddle for a stage, unless that fails. "], "molecules": {"Ru(C6H6)(chd)": {"spin": "singlet", "reacting_bonds": ["C–H 1.10 Å, order 0.94"], "charges_e": ["Ru +0.32", "C -0.08"], "dipole_D": 2.07, "symmetry_number": 1}, "Br": {"spin": "doublet", "dipole_D": 0.0, "symmetry_number": 1}, "Ru(cyclo[CH2CHCHCHCHCH])(C6H6)": {"spin": "doublet", "charges_e": ["Ru +0.29"], "dipole_D": 1.59, "symmetry_number": 1}, "HBr": {"spin": "singlet", "reacting_bonds": ["Br–H 1.42 Å, order 0.99"], "charges_e": ["Br -0.10"], "dipole_D": 0.95, "symmetry_number": 1}}, "reaction_enthalpy_at_298_K_kJ_mol": {"ωB97M-V": -5.2, "PW6B95-D3(BJ)": -15.0, "PBE0-D3(BJ)": -10.0, "r²SCAN-D4": -21.1, "range": "15.9 kJ/mol, 124% of their mean size", "signs": "agree"}, "of_which_zero_point_kJ_mol": -20.2, "reaction_entropy_at_298_K_J_mol_K": 30.1, "ωB97M-V_reaction_free_energy_at_1_bar_kJ_mol": {"100 °C": -16.5, "200 °C": -19.7, "300 °C": -23.0, "400 °C": -26.4}, "paths": [{"whole_spin": "doublet", "tries": 208, "path": "The lowest found. A lower one may exist.", "stages": [{"saddle_between": "the reactants' complex and the products' complex, by descents on the potential, whose saddle is like this one", "imaginary_mode_cm-1": "109i", "enthalpy_over_the_free_reactants_at_298_K_kJ_mol": {"ωB97M-V": -21.5, "PW6B95-D3(BJ)": -40.1, "PBE0-D3(BJ)": -49.5, "r²SCAN-D4": -62.7, "range": "41.2 kJ/mol, 95% of their mean size", "signs": "agree"}, "of_which_zero_point_kJ_mol": -17.5, "entropy_at_298_K_J_mol_K": -134.6, "parting": ["C–H 1.52 Å, order 0.34"], "forming": ["Br–H 1.59 Å, order 0.65"], "charge_on_the_first_reactants_atoms_e": 0.25, "spin_on_them": 0.79, "structure_Å": "Ru 0.00 0.00 0.00; C 0.43 -1.00 1.80; H 1.36 -0.84 2.36; C -0.72 -0.18 1.98; H -0.71 0.67 2.67; C -1.79 -0.49 1.08; H -2.62 0.22 1.06; C -2.17 -1.96 0.87; H -2.91 -2.03 0.06; H -2.65 -2.39 1.77; C -0.92 -2.72 0.50; H -0.94 -3.82 0.53; H -1.00 -2.81 -1.01; C 0.33 -2.04 0.80; H 1.25 -2.57 0.55; C 0.76 -0.13 -2.08; H 0.94 -1.05 -2.64; C -0.53 0.45 -2.09; H -1.32 -0.01 -2.68; C -0.78 1.59 -1.27; H -1.79 2.00 -1.22; C 0.24 2.15 -0.46; H 0.02 3.00 0.18; C 1.53 1.54 -0.43; H 2.30 1.93 0.23; C 1.78 0.40 -1.24; H 2.75 -0.10 -1.19; Br -1.27 -3.09 -2.56"}], "lowest_complexes_found": [{"what": "the reactants' complex", "enthalpy_over_the_free_reactants_at_298_K_kJ_mol": {"ωB97M-V": -117.2, "PW6B95-D3(BJ)": -121.6, "PBE0-D3(BJ)": -124.2, "r²SCAN-D4": -133.5, "range": "16.3 kJ/mol, 13% of their mean size", "signs": "agree"}, "entropy_at_298_K_J_mol_K": -99.1, "parting": ["C–H 1.10 Å, order 0.93"], "forming": ["Br–H 3.29 Å, order 0.00"], "other_bonds_between_the_two": ["Ru–Br 2.45 Å, order 0.81"], "charge_on_the_first_reactants_atoms_e": 0.38, "spin_on_them": 0.93}]}], "rates": {"°C": [100, 200, 300, 400], "log10_rate_constant_cm3_per_molecule_and_s": {"ωB97M-V": [-10.5, -11.0, -11.2, -11.4], "PW6B95-D3(BJ)": [-9.6, -9.6, -9.8, -10.1], "PBE0-D3(BJ)": [-9.5, -9.5, -9.5, -9.6], "r²SCAN-D4": [-9.5, -9.5, -9.5, -9.4], "range": [1.0, 1.5, 1.7, 2.0]}, "ωB97M-V_log10_chance_per_collision": [-1.0, -1.5, -1.8, -2.0], "ωB97M-V_limited_at_300_°C_by": "a saddle", "ωB97M-V_tunnelling_factor_at_the_highest_saddle": [1.0, 1.0, 1.0, 1.0]}, "doubts": ["Some of these results are doubtful; see the notes after them."], "notes_on_the_results": {"doubts": ["Its highest saddle lies below the free reactants in electronic energy, where transition-state theory overstates the rate. No barrier was sought on the way into the complex before it.", "At 100 °C and 1 bar a complex's free energy in ωB97M-V is 63 kJ/mol under both the free reactants' and the products'. So once collisions have cooled it the pair can be held there, and the products may come far more slowly than this rate, which counts only free reactants."]}, "run_times": ["search over shapes, conformers and spins, with the learned potential OrbMol-v2, 2 runs (26 to 27 atoms): 127 to 185 s each on 16 vCPUs (AMD EPYC, Intel Xeon).", "ωB97X-D3(BJ) relaxations and vibrations, and single points in four functionals, in PySCF, 2 runs (26 to 27 atoms): 5,092 to 7,426 s each on 8 vCPUs (AMD EPYC).", "ωB97X-D3(BJ) relaxations and vibrations, and single points in four functionals, in PySCF, 2 runs (1 to 2 atoms): 7 to 10 s each on 4 vCPUs (AMD EPYC).", "search over shapes, conformers and spins, with the learned potential OrbMol-v2 (2 atoms): 14 s on 4 vCPUs (AMD EPYC).", "search for a reaction's path, with the learned potential OrbMol-v2, 2 runs (28 atoms): 1,237 to 1,404 s each on 16 vCPUs (AMD EPYC).", "ωB97X-D3(BJ) saddle search and vibrations, and single points in four functionals, in PySCF (28 atoms): 4,756 s on 16 vCPUs (AMD EPYC).", "ωB97X-D3(BJ) relaxation of a complex, its vibrations, and single points in four functionals, in PySCF (28 atoms): 6,826 s on 16 vCPUs (AMD EPYC)."]}